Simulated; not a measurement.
{"series": "The 180° wall on (21-30), an IDB* with a kink every 2½ cells, whose step moves those kinks, in AlN, with In in place of Al, neutral, at (0.333, 0.667, 0) of the non-polar parent's cell", "what_changes": "the cell's width", "about": "These values are gathered from the members' own records, and the series may have further members that aren't given here. A pair of members is compared in the methods that have both. The methods disagree on it if two put it in opposite orders, each by more than any stated margin, and it's otherwise too close to tell if one is within that margin. Signs are counted likewise. A percentage is null where the mean size is within the margin. Agreement between methods doesn't show that they're right.", "quantities": [{"quantity": "the defect's binding energy to the wall, in eV", "methods_and_checks": ["Plane-wave PAW DFT at 0 K in the DFT code. The structures are r²SCAN+rVV10's, and the other methods are single points on those, scaled to their own lattices. No measured binding energy was found. In cells of 1.5 to 2.25 times the area, those of 54 cases in wurtzites changed on average by 7% of their mean size (one more took another form), three in PbTiO₃ by 27% and nine in HfO₂ by 23%."], "members": [{"member": "one defect to 82 Å²", "r²SCAN+rVV10": 0.022, "r²SCAN": 0.023, "PBEsol": 0.015, "LDA": 0.015, "HSE06": 0.02}, {"member": "one defect to 123 Å²", "r²SCAN+rVV10": 0.026, "r²SCAN": 0.026, "PBEsol": 0.019, "LDA": 0.019, "HSE06": 0.024}], "agreement": {"margin": 0.02, "all methods": {"on_each_member's_sign": {"agree": 0, "disagree": 0, "too_close_to_tell": 2}, "on_each_pair's_order": {"agree": 0, "disagree": 0, "too_close_to_tell": 1}}, "r²SCAN against r²SCAN+rVV10": {"on_each_member's_sign": {"agree": 2, "disagree": 0}, "on_each_pair's_order": {"agree": 0, "disagree": 0, "too_close_to_tell": 1}, "mean_difference": 0.0005, "mean_absolute_difference_as_percent_of_the_mean_size": 2.1, "mean_absolute_difference_in_changes_between_members_as_percent_of_their_mean_size": null}, "PBEsol against r²SCAN+rVV10": {"on_each_member's_sign": {"agree": 0, "disagree": 0, "too_close_to_tell": 2}, "on_each_pair's_order": {"agree": 0, "disagree": 0, "too_close_to_tell": 1}, "mean_difference": -0.007, "mean_absolute_difference_as_percent_of_the_mean_size": 29.2, "mean_absolute_difference_in_changes_between_members_as_percent_of_their_mean_size": null}, "LDA against r²SCAN+rVV10": {"on_each_member's_sign": {"agree": 0, "disagree": 0, "too_close_to_tell": 2}, "on_each_pair's_order": {"agree": 0, "disagree": 0, "too_close_to_tell": 1}, "mean_difference": -0.007, "mean_absolute_difference_as_percent_of_the_mean_size": 29.2, "mean_absolute_difference_in_changes_between_members_as_percent_of_their_mean_size": null}, "HSE06 against r²SCAN+rVV10": {"on_each_member's_sign": {"agree": 1, "disagree": 0, "too_close_to_tell": 1}, "on_each_pair's_order": {"agree": 0, "disagree": 0, "too_close_to_tell": 1}, "mean_difference": -0.002, "mean_absolute_difference_as_percent_of_the_mean_size": 8.3, "mean_absolute_difference_in_changes_between_members_as_percent_of_their_mean_size": null}}}, {"quantity": "the barrier of the step through the defect, as the mean of its two directions, less the clean wall's, in eV", "methods_and_checks": ["Plane-wave PAW DFT at 0 K in the DFT code. The structures are r²SCAN+rVV10's, and the other methods are single points on those, scaled to their own lattices. These barriers are for a periodic cell, and none has been checked against a measurement. In AlN eight defects' effects on one changed by 100% of their mean size, on average, in a cell of twice the area."], "members": [{"member": "one defect to 82 Å²", "r²SCAN+rVV10": -0.057, "r²SCAN": -0.05, "PBEsol": -0.05, "LDA": -0.052, "HSE06": -0.042}, {"member": "one defect to 123 Å²", "r²SCAN+rVV10": -0.129, "r²SCAN": -0.126, "PBEsol": -0.114, "LDA": -0.118, "HSE06": -0.118}], "agreement": {"margin": 0.02, "all methods": {"on_each_member's_sign": {"agree": 2, "disagree": 0}, "on_each_pair's_order": {"agree": 1, "disagree": 0}}, "r²SCAN against r²SCAN+rVV10": {"on_each_member's_sign": {"agree": 2, "disagree": 0}, "on_each_pair's_order": {"agree": 1, "disagree": 0}, "mean_difference": 0.005, "mean_absolute_difference_as_percent_of_the_mean_size": 5.4, "mean_absolute_difference_in_changes_between_members_as_percent_of_their_mean_size": 5.6}, "PBEsol against r²SCAN+rVV10": {"on_each_member's_sign": {"agree": 2, "disagree": 0}, "on_each_pair's_order": {"agree": 1, "disagree": 0}, "mean_difference": 0.011, "mean_absolute_difference_as_percent_of_the_mean_size": 11.8, "mean_absolute_difference_in_changes_between_members_as_percent_of_their_mean_size": 11.1}, "LDA against r²SCAN+rVV10": {"on_each_member's_sign": {"agree": 2, "disagree": 0}, "on_each_pair's_order": {"agree": 1, "disagree": 0}, "mean_difference": 0.008, "mean_absolute_difference_as_percent_of_the_mean_size": 8.6, "mean_absolute_difference_in_changes_between_members_as_percent_of_their_mean_size": 8.3}, "HSE06 against r²SCAN+rVV10": {"on_each_member's_sign": {"agree": 2, "disagree": 0}, "on_each_pair's_order": {"agree": 1, "disagree": 0}, "mean_difference": 0.013, "mean_absolute_difference_as_percent_of_the_mean_size": 14.0, "mean_absolute_difference_in_changes_between_members_as_percent_of_their_mean_size": 5.6}}}, {"quantity": "the highest climb to pass the defect, in the harder direction, less the clean wall's barrier, in eV", "methods_and_checks": ["Plane-wave PAW DFT at 0 K in the DFT code. The structures are r²SCAN+rVV10's, and the other methods are single points on those, scaled to their own lattices. These barriers are for a periodic cell, and none has been checked against a measurement. In AlN eight defects' effects on one changed by 100% of their mean size, on average, in a cell of twice the area."], "members": [{"member": "one defect to 82 Å²", "r²SCAN+rVV10": 0.274, "r²SCAN": 0.274, "PBEsol": 0.244, "LDA": 0.25, "HSE06": 0.258}, {"member": "one defect to 123 Å²", "r²SCAN+rVV10": 0.199, "r²SCAN": 0.196, "PBEsol": 0.177, "LDA": 0.181, "HSE06": 0.183}], "agreement": {"margin": 0.02, "all methods": {"on_each_member's_sign": {"agree": 2, "disagree": 0}, "on_each_pair's_order": {"agree": 1, "disagree": 0}}, "r²SCAN against r²SCAN+rVV10": {"on_each_member's_sign": {"agree": 2, "disagree": 0}, "on_each_pair's_order": {"agree": 1, "disagree": 0}, "mean_difference": -0.0015, "mean_absolute_difference_as_percent_of_the_mean_size": 0.6, "mean_absolute_difference_in_changes_between_members_as_percent_of_their_mean_size": 4.0}, "PBEsol against r²SCAN+rVV10": {"on_each_member's_sign": {"agree": 2, "disagree": 0}, "on_each_pair's_order": {"agree": 1, "disagree": 0}, "mean_difference": -0.026, "mean_absolute_difference_as_percent_of_the_mean_size": 11.0, "mean_absolute_difference_in_changes_between_members_as_percent_of_their_mean_size": 10.7}, "LDA against r²SCAN+rVV10": {"on_each_member's_sign": {"agree": 2, "disagree": 0}, "on_each_pair's_order": {"agree": 1, "disagree": 0}, "mean_difference": -0.021, "mean_absolute_difference_as_percent_of_the_mean_size": 8.9, "mean_absolute_difference_in_changes_between_members_as_percent_of_their_mean_size": 8.0}, "HSE06 against r²SCAN+rVV10": {"on_each_member's_sign": {"agree": 2, "disagree": 0}, "on_each_pair's_order": {"agree": 1, "disagree": 0}, "mean_difference": -0.016, "mean_absolute_difference_as_percent_of_the_mean_size": 6.8, "mean_absolute_difference_in_changes_between_members_as_percent_of_their_mean_size": 0.0}}}]}